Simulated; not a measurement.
{"material": "Cmcm SnSe(010) on Pnma CuSbS₂(001)", "family": "junctions of semiconductors and insulators", "design": {"substrate": "CuSbS2", "film": "SnSe Cmcm", "fit": 1}, "method": "One abrupt interface between two stoichiometric slabs in vacuum, at 0 K, with the film strained to the substrate. Indices are on the axes of each space group's standard setting. Each crystal was relaxed beforehand in r²SCAN+rVV10 in VASP. The learned potential PET-MAD ranked its faces and endings, and with D3 chose the arrangement, and but for magnetic metals and some other magnets set the film's thinning and inner displacements and each slab's far face, which DFT holds as they are. r²SCAN+rVV10 in our DFT code (PAW, 480 eV, dipole correction) relaxed up to 6 Å on each side of the interface, and the same atoms of each slab alone, for up to three pairs of endings. The values are those of the pair with the highest work of separation less the cost of its two cuts, which is the potential's less what the bare slabs gain in DFT. Band edges are those of the unstrained bulk crystals in HSE06, plus any spin–orbit shift from r²SCAN in VASP, lined up by the atoms' potentials in each slab's middle, and followed to the interface along any field there.", "check_against_measurements": {"summary": "The valence offsets were compared with published measurements on 103 pairs, whatever face was measured, and the conduction offsets on 40, many of them derived from measured gaps. They were 0.91 and 0.93 eV off (root mean square). Half of the valence offsets were within 0.38 eV, but 19 missed by over 1 eV, and the worst by 3.9 eV. Sorted afterwards, those with a face that is said to be made neutral by a partly filled plane, or with a warning of a field, did no better than predicting no change, and those with a gap of over 6 eV were about 1.2 eV off. The work and the dipole are unchecked. About a fifth of the library was added after this comparison: most of its magnets, ordered alloys and semimetals, every crystal of over 24 atoms, and those with Pr, Nd or a noble gas.", "properties": {"valence offset": {"bar": "missed, with a mean error in a change of 0.92 eV, against a bar of 0.35 and 1.76 for predicting no change", "least_change_taken_as_resolved": "0.95 eV"}, "conduction offset": {"bar": "missed, with a mean error in a change of 0.70 eV, against a bar of 0.35 and 1.42 for predicting no change", "least_change_taken_as_resolved": "0.95 eV"}}}, "known_limit": "Our DFT code often warns that a k-mesh, which is shifted off Γ, lacks the crystal's symmetry. For 107 bulk crystals with that warning, the HSE06 gaps were within 0.1 eV of VASP's. Its effect on the slabs is untested.", "warnings": ["Nothing tests how far the two crystals would react in time, or whether this interface could be grown. Other faces, endings or oxygen contents can give very different values."], "caution": "Some of these results are doubtful; see the notes after them.", "substrate": {"formula": "CuSbS2", "space_group": "Pnma", "lattice_lengths_A": [6.042, 3.769, 14.415], "face": "(001)", "cells_in_the_ending": 1, "outer_planes_before_relaxing": "Sb, S at 0.5 Å, CuS at 1.6 Å", "on_the_relaxed_bare_face": "each element's outermost atom lies at a depth of 0.0 Å for Sb, 0.4 Å for S and 1.5 Å for Cu", "hse06_gap_eV": 1.64, "r2scan_rvv10_gap_without_spin_orbit_coupling_eV": 1.0, "spin_orbit_coupling_included": true, "bare_ionisation_energy_eV": 5.1, "bare_electron_affinity_eV": 3.46}, "film": {"formula": "SnSe", "space_group": "Cmcm", "lattice_lengths_A": [4.255, 11.738, 4.228], "face": "(010)", "cells_in_the_ending": 1, "outer_planes_before_relaxing": "SnSe, SnSe at 2.8 Å", "on_the_relaxed_bare_face": "each element's outermost atom lies at a depth of 0.0 Å for Sn and 0.3 Å for Se", "note": "The lattice lengths are the unstrained crystal's, and the bare levels the strained film's.", "hse06_gap_eV": 0.49, "r2scan_rvv10_gap_without_spin_orbit_coupling_eV": 0.32, "spin_orbit_coupling_included": true, "bare_ionisation_energy_eV": 4.56, "bare_electron_affinity_eV": 4.07}, "fit": "6 cells of SnSe(010) on 5 of CuSbS₂(001), with [101] along [100], in 113.9 Å² and 256 atoms; the film is strained by +4.7% and +0.7% in the plane and −0.9% along its normal", "values": {"valence_offset_eV": 0.45, "conduction_offset_eV": -0.7, "work_of_separation_J_per_m2": 0.44, "shortest_distance_across_A": 3.3, "interface_dipole_eV": -0.1, "alignment": "straddling (type I), with the lower conduction edge in SnSe and the higher valence edge in SnSe"}, "standard_errors": {}, "definitions": {"valence_offset_eV": "The film's valence edge less the substrate's.", "conduction_offset_eV": "The film's conduction edge less the substrate's.", "work_of_separation_J_per_m2": "The energy to part the interface into two relaxed slabs, with the film still strained.", "shortest_distance_across_A": "The shortest distance between an atom of the substrate and one of the film.", "interface_dipole_eV": "How far joining raises the film's levels against the substrate's, from where a common vacuum level puts them."}, "search": ["the learned potential PET-MAD, with D3's dispersion, relaxed 32 placings of 2 pairs of endings, and has a work of separation of 0.46 J/m² for this one", "CuSbS₂ ends, before relaxing and in one cell of its face, in Sb, S at 0.5 Å, CuS at 1.6 Å", "SnSe ends, before relaxing and in one cell of its face, in SnSe, SnSe at 2.8 Å"], "other_endings": ["in the same DFT with CuSbS₂ ending in CuS, S at 1.2 Å, Sb at 1.7 Å, which ranks 0.05 J/m² behind: valence offset +0.88 eV, conduction offset −0.27 eV, dipole −0.42 eV and work of separation 0.40 J/m², with a bare ionisation energy of 5.86 eV for CuSbS₂ and Se–Cu nearest across (its joined cell's furthest atom, of Sn, moved 0.54 Å; less sure, for a slab that may have changed form)"], "bonding": "shortest distance across 3.30 Å (Sn–Sb, the film's atom first); contacts within 1.17 times their covalent radii and 0.7 Å of both atoms' shortest: none", "structure": {"cell_A": [[0.0, 6.042, 0.0], [-18.844, 0.0, 0.0], [0.0, 0.0, 64.0]], "symbols": "Sb S Cu S S Cu S Sb Sb S Cu S S Cu S Sb Sb S Cu S S Cu S Sb Sb S Cu S S Cu S Sb Sb S Cu S S Cu S Sb Sb S Cu S S Cu S Sb Sb S Cu S S Cu S Sb Sb S Cu S S Cu S Sb Sb S Cu S S Cu S Sb Sb S Cu S S Cu S Sb Sb S Cu S S Cu S Sb Sb S Cu S S Cu S Sb Sb S Cu S S Cu S Sb Sb S Cu S S Cu S Sb Sb S Cu S S Cu S Sb Sb S Cu S S Cu S Sb Sb S Cu S S Cu S Sb Sb S Cu S S Cu S Sb Sb S Cu S S Cu S Sb Sb S Cu S S Cu S Sb Sn Se Se Sn Sn Se Se Sn Sn Se Se Sn Sn Se Se Sn Sn Se Se Sn Sn Se Se Sn Sn Se Se Sn Sn Se Se Sn Sn Se Se Sn Sn Se Se Sn Sn Se Se Sn Sn Se Se Sn Sn Se Se Sn Sn Se Se Sn Sn Se Se Sn Sn Se Se Sn Sn Se Se Sn Sn Se Se Sn Sn Se Se Sn Sn Se Se Sn Sn Se Se Sn Sn Se Se Sn Sn Se Se Sn Sn Se Se Sn", "substrate_atoms": 160, "positions_from_the_learned_potential_A": [[-14.13, 4.49, 6.95], [-14.13, 0.78, 7.33], [-12.24, 1.5, 8.4], [-12.24, 3.76, 8.53], [-12.25, 0.77, 10.57], [-12.25, 4.53, 10.66], [-14.13, 3.77, 11.72], [-14.13, 1.37, 12.21], [-12.25, 4.67, 14.04], [-12.25, 2.27, 14.52], [-14.13, 1.52, 15.61], [-14.13, 5.28, 15.69], [-14.13, 2.26, 17.76], [-14.13, 4.54, 17.85], [-12.25, 5.29, 18.93], [-12.25, 1.65, 19.42], [-14.13, 4.39, 21.25], [-14.13, 0.75, 21.73], [-12.25, 1.51, 22.82], [-12.25, 3.78, 22.9], [-12.25, 0.76, 24.97], [-12.25, 4.53, 25.05], [-14.13, 3.77, 26.14], [-14.13, 1.37, 26.62], [-12.25, 4.67, 28.46], [-12.25, 2.27, 28.94], [-14.13, 1.51, 30.01], [-14.13, 5.27, 30.1], [-14.11, 2.31, 32.12], [-14.13, 4.57, 32.3], [-12.23, 5.25, 33.33], [-12.22, 1.57, 33.71], [-10.36, 4.49, 6.95], [-10.36, 0.78, 7.33], [-8.47, 1.5, 8.4], [-8.48, 3.76, 8.53], [-8.48, 0.77, 10.57], [-8.48, 4.53, 10.66], [-10.36, 3.77, 11.72], [-10.36, 1.37, 12.21], [-8.48, 4.67, 14.04], [-8.48, 2.27, 14.52], [-10.36, 1.52, 15.61], [-10.36, 5.28, 15.69], [-10.36, 2.26, 17.76], [-10.36, 4.54, 17.85], [-8.48, 5.29, 18.93], [-8.48, 1.65, 19.42], [-10.36, 4.39, 21.25], [-10.36, 0.75, 21.73], [-8.48, 1.51, 22.82], [-8.48, 3.78, 22.9], [-8.48, 0.76, 24.97], [-8.48, 4.53, 25.05], [-10.36, 3.77, 26.14], [-10.36, 1.37, 26.62], [-8.48, 4.67, 28.46], [-8.48, 2.27, 28.94], [-10.36, 1.51, 30.01], [-10.36, 5.27, 30.1], [-10.33, 2.28, 32.14], [-10.34, 4.54, 32.29], [-8.46, 5.25, 33.35], [-8.46, 1.57, 33.75], [-6.59, 4.49, 6.95], [-6.59, 0.78, 7.33], [-4.7, 1.5, 8.4], [-4.71, 3.76, 8.53], [-4.72, 0.77, 10.57], [-4.71, 4.53, 10.66], [-6.6, 3.77, 11.72], [-6.6, 1.37, 12.21], [-4.71, 4.67, 14.04], [-4.71, 2.27, 14.52], [-6.6, 1.52, 15.61], [-6.6, 5.28, 15.69], [-6.6, 2.26, 17.76], [-6.6, 4.54, 17.85], [-4.71, 5.29, 18.93], [-4.71, 1.65, 19.42], [-6.6, 4.39, 21.25], [-6.6, 0.75, 21.73], [-4.71, 1.51, 22.82], [-4.71, 3.78, 22.9], [-4.71, 0.76, 24.97], [-4.71, 4.53, 25.05], [-6.6, 3.77, 26.14], [-6.6, 1.37, 26.62], [-4.71, 4.67, 28.46], [-4.71, 2.27, 28.94], [-6.59, 1.5, 29.99], [-6.6, 5.27, 30.1], [-6.61, 2.31, 32.09], [-6.58, 4.56, 32.29], [-4.72, 5.3, 33.34], [-4.74, 1.64, 33.68], [-2.82, 4.49, 6.95], [-2.82, 0.78, 7.33], [-0.93, 1.5, 8.4], [-0.94, 3.76, 8.53], [-0.95, 0.77, 10.57], [-0.94, 4.53, 10.66], [-2.83, 3.77, 11.72], [-2.83, 1.37, 12.21], [-0.94, 4.67, 14.04], [-0.94, 2.27, 14.52], [-2.83, 1.52, 15.61], [-2.83, 5.28, 15.69], [-2.83, 2.26, 17.76], [-2.83, 4.54, 17.85], [-0.94, 5.29, 18.93], [-0.94, 1.65, 19.42], [-2.83, 4.39, 21.25], [-2.83, 0.75, 21.73], [-0.94, 1.51, 22.82], [-0.94, 3.78, 22.9], [-0.94, 0.76, 24.97], [-0.94, 4.53, 25.05], [-2.83, 3.77, 26.14], [-2.83, 1.37, 26.62], [-0.94, 4.67, 28.46], [-0.94, 2.27, 28.94], [-2.83, 1.51, 30.0], [-2.83, 5.27, 30.1], [-2.85, 2.3, 32.11], [-2.85, 4.56, 32.29], [-0.97, 5.24, 33.35], [-1.01, 1.56, 33.75], [-17.9, 4.49, 6.95], [-17.9, 0.78, 7.33], [-16.01, 1.5, 8.4], [-16.01, 3.76, 8.53], [-16.02, 0.77, 10.57], [-16.02, 4.53, 10.66], [-17.9, 3.77, 11.72], [-17.9, 1.37, 12.21], [-16.02, 4.67, 14.04], [-16.02, 2.27, 14.52], [-17.9, 1.52, 15.61], [-17.9, 5.28, 15.69], [-17.9, 2.26, 17.76], [-17.9, 4.54, 17.85], [-16.02, 5.29, 18.93], [-16.02, 1.65, 19.42], [-17.9, 4.39, 21.25], [-17.9, 0.75, 21.73], [-16.02, 1.51, 22.82], [-16.02, 3.78, 22.9], [-16.02, 0.76, 24.97], [-16.02, 4.53, 25.05], [-17.9, 3.77, 26.14], [-17.9, 1.37, 26.62], [-16.02, 4.67, 28.46], [-16.02, 2.27, 28.94], [-17.9, 1.51, 30.02], [-17.9, 5.27, 30.1], [-17.98, 2.3, 32.14], [-17.92, 4.56, 32.3], [-16.03, 5.3, 33.33], [-16.04, 1.62, 33.67], [-8.34, 4.95, 57.05], [-8.03, 2.09, 56.81], [-8.05, 5.1, 54.36], [-8.36, 1.9, 54.13], [-6.46, 0.76, 51.15], [-9.6, 0.76, 50.95], [-6.46, 0.76, 48.46], [-9.59, 0.76, 48.27], [-8.03, 5.29, 45.33], [-8.03, 2.27, 45.14], [-8.03, 5.3, 42.65], [-8.02, 2.27, 42.46], [-6.72, 0.74, 39.36], [-6.4, 3.47, 39.01], [-6.34, 0.43, 36.65], [-10.05, 0.44, 36.51], [-14.62, 4.95, 57.05], [-14.31, 2.09, 56.81], [-14.33, 5.1, 54.36], [-14.64, 1.9, 54.13], [-12.74, 0.76, 51.15], [-15.88, 0.76, 50.95], [-12.74, 0.76, 48.46], [-15.88, 0.76, 48.27], [-14.31, 5.29, 45.33], [-14.31, 2.27, 45.14], [-14.31, 5.3, 42.65], [-14.31, 2.27, 42.46], [-13.02, 0.71, 39.61], [-12.69, 3.46, 39.26], [-12.81, 0.41, 36.9], [-16.07, 0.39, 36.74], [-11.48, 1.93, 57.05], [-11.17, 5.11, 56.81], [-11.19, 2.08, 54.36], [-11.5, 4.93, 54.13], [-9.6, 3.78, 51.15], [-12.74, 3.78, 50.95], [-9.6, 3.78, 48.46], [-12.73, 3.78, 48.27], [-11.17, 2.27, 45.33], [-11.17, 5.29, 45.14], [-11.17, 2.27, 42.65], [-11.16, 5.29, 42.46], [-9.89, 3.54, 39.45], [-9.55, 0.8, 39.13], [-9.64, 3.83, 36.73], [-13.05, 3.71, 36.56], [-2.06, 4.95, 57.05], [-1.75, 2.09, 56.81], [-1.76, 5.1, 54.36], [-2.08, 1.9, 54.13], [-0.18, 0.76, 51.15], [-3.32, 0.76, 50.95], [-0.18, 0.76, 48.46], [-3.31, 0.76, 48.27], [-1.75, 5.29, 45.33], [-1.75, 2.27, 45.14], [-1.75, 5.3, 42.65], [-1.74, 2.27, 42.46], [-0.46, 0.72, 39.52], [-0.14, 3.47, 39.22], [-0.04, 0.45, 36.83], [-3.5, 0.36, 36.48], [-17.76, 1.93, 57.05], [-17.45, 5.11, 56.81], [-17.47, 2.08, 54.36], [-17.78, 4.93, 54.13], [-15.88, 3.78, 51.15], [-0.18, 3.78, 50.95], [-15.88, 3.78, 48.46], [-0.17, 3.78, 48.27], [-17.45, 2.27, 45.33], [-17.45, 5.29, 45.14], [-17.46, 2.27, 42.65], [-17.45, 5.29, 42.46], [-16.21, 3.5, 39.58], [-15.83, 0.73, 39.4], [-15.85, 3.72, 36.89], [-0.35, 3.78, 36.48], [-5.2, 1.93, 57.05], [-4.89, 5.11, 56.81], [-4.9, 2.08, 54.36], [-5.22, 4.93, 54.13], [-3.32, 3.78, 51.15], [-6.46, 3.78, 50.95], [-3.32, 3.78, 48.46], [-6.45, 3.78, 48.27], [-4.89, 2.27, 45.33], [-4.89, 5.29, 45.14], [-4.89, 2.27, 42.65], [-4.88, 5.29, 42.46], [-3.62, 3.5, 39.39], [-3.26, 0.74, 39.16], [-3.18, 3.74, 36.69], [-6.81, 3.81, 36.29]], "relaxed_positions_A": [[-14.13, 4.49, 6.95], [-14.13, 0.78, 7.33], [-12.24, 1.5, 8.4], [-12.24, 3.76, 8.53], [-12.25, 0.77, 10.57], [-12.25, 4.53, 10.66], [-14.13, 3.77, 11.72], [-14.13, 1.37, 12.21], [-12.25, 4.67, 14.04], [-12.25, 2.27, 14.52], [-14.13, 1.52, 15.61], [-14.13, 5.28, 15.69], [-14.13, 2.26, 17.76], [-14.13, 4.54, 17.85], [-12.25, 5.29, 18.93], [-12.25, 1.65, 19.42], [-14.13, 4.39, 21.25], [-14.13, 0.75, 21.73], [-12.25, 1.51, 22.82], [-12.25, 3.78, 22.9], [-12.25, 0.76, 24.97], [-12.25, 4.53, 25.05], [-14.13, 3.77, 26.14], [-14.13, 1.37, 26.62], [-12.25, 4.67, 28.46], [-12.25, 2.27, 28.94], [-14.13, 1.51, 30.03], [-14.13, 5.28, 30.11], [-14.1, 2.32, 32.14], [-14.13, 4.58, 32.29], [-12.22, 5.25, 33.35], [-12.21, 1.56, 33.72], [-10.36, 4.49, 6.95], [-10.36, 0.78, 7.33], [-8.47, 1.5, 8.4], [-8.48, 3.76, 8.53], [-8.48, 0.77, 10.57], [-8.48, 4.53, 10.66], [-10.36, 3.77, 11.72], [-10.36, 1.37, 12.21], [-8.48, 4.67, 14.04], [-8.48, 2.27, 14.52], [-10.36, 1.52, 15.61], [-10.36, 5.28, 15.69], [-10.36, 2.26, 17.76], [-10.36, 4.54, 17.85], [-8.48, 5.29, 18.93], [-8.48, 1.65, 19.42], [-10.36, 4.39, 21.25], [-10.36, 0.75, 21.73], [-8.48, 1.51, 22.82], [-8.48, 3.78, 22.9], [-8.48, 0.76, 24.97], [-8.48, 4.53, 25.05], [-10.36, 3.77, 26.14], [-10.36, 1.37, 26.62], [-8.48, 4.67, 28.46], [-8.48, 2.27, 28.94], [-10.36, 1.51, 30.04], [-10.36, 5.27, 30.12], [-10.32, 2.3, 32.17], [-10.33, 4.56, 32.29], [-8.45, 5.25, 33.38], [-8.44, 1.56, 33.76], [-6.59, 4.49, 6.95], [-6.59, 0.78, 7.33], [-4.7, 1.5, 8.4], [-4.71, 3.76, 8.53], [-4.72, 0.77, 10.57], [-4.71, 4.53, 10.66], [-6.6, 3.77, 11.72], [-6.6, 1.37, 12.21], [-4.71, 4.67, 14.04], [-4.71, 2.27, 14.52], [-6.6, 1.52, 15.61], [-6.6, 5.28, 15.69], [-6.6, 2.26, 17.76], [-6.6, 4.54, 17.85], [-4.71, 5.29, 18.93], [-4.71, 1.65, 19.42], [-6.6, 4.39, 21.25], [-6.6, 0.75, 21.73], [-4.71, 1.51, 22.82], [-4.71, 3.78, 22.9], [-4.71, 0.76, 24.97], [-4.71, 4.53, 25.05], [-6.6, 3.77, 26.14], [-6.6, 1.37, 26.62], [-4.71, 4.67, 28.46], [-4.71, 2.27, 28.94], [-6.59, 1.5, 30.0], [-6.59, 5.28, 30.1], [-6.61, 2.32, 32.1], [-6.58, 4.57, 32.27], [-4.72, 5.3, 33.36], [-4.75, 1.64, 33.69], [-2.82, 4.49, 6.95], [-2.82, 0.78, 7.33], [-0.93, 1.5, 8.4], [-0.94, 3.76, 8.53], [-0.95, 0.77, 10.57], [-0.94, 4.53, 10.66], [-2.83, 3.77, 11.72], [-2.83, 1.37, 12.21], [-0.94, 4.67, 14.04], [-0.94, 2.27, 14.52], [-2.83, 1.52, 15.61], [-2.83, 5.28, 15.69], [-2.83, 2.26, 17.76], [-2.83, 4.54, 17.85], [-0.94, 5.29, 18.93], [-0.94, 1.65, 19.42], [-2.83, 4.39, 21.25], [-2.83, 0.75, 21.73], [-0.94, 1.51, 22.82], [-0.94, 3.78, 22.9], [-0.94, 0.76, 24.97], [-0.94, 4.53, 25.05], [-2.83, 3.77, 26.14], [-2.83, 1.37, 26.62], [-0.94, 4.67, 28.46], [-0.94, 2.27, 28.94], [-2.83, 1.51, 30.02], [-2.83, 5.28, 30.11], [-2.85, 2.31, 32.13], [-2.85, 4.57, 32.29], [-0.97, 5.23, 33.37], [-1.02, 1.54, 33.76], [-17.9, 4.49, 6.95], [-17.9, 0.78, 7.33], [-16.01, 1.5, 8.4], [-16.01, 3.76, 8.53], [-16.02, 0.77, 10.57], [-16.02, 4.53, 10.66], [-17.9, 3.77, 11.72], [-17.9, 1.37, 12.21], [-16.02, 4.67, 14.04], [-16.02, 2.27, 14.52], [-17.9, 1.52, 15.61], [-17.9, 5.28, 15.69], [-17.9, 2.26, 17.76], [-17.9, 4.54, 17.85], [-16.02, 5.29, 18.93], [-16.02, 1.65, 19.42], [-17.9, 4.39, 21.25], [-17.9, 0.75, 21.73], [-16.02, 1.51, 22.82], [-16.02, 3.78, 22.9], [-16.02, 0.76, 24.97], [-16.02, 4.53, 25.05], [-17.9, 3.77, 26.14], [-17.9, 1.37, 26.62], [-16.02, 4.67, 28.46], [-16.02, 2.27, 28.94], [-17.9, 1.51, 30.04], [-17.9, 5.28, 30.11], [-17.98, 2.31, 32.16], [-17.92, 4.57, 32.29], [-16.03, 5.29, 33.33], [-16.04, 1.62, 33.67], [-8.36, 4.9, 57.03], [-8.05, 2.04, 56.8], [-8.06, 5.05, 54.34], [-8.38, 1.85, 54.12], [-6.48, 0.7, 51.13], [-9.62, 0.71, 50.94], [-6.48, 0.71, 48.45], [-9.61, 0.71, 48.26], [-8.05, 5.24, 45.32], [-8.05, 2.22, 45.12], [-8.05, 5.24, 42.63], [-8.04, 2.22, 42.44], [-6.71, 0.76, 39.34], [-6.4, 3.52, 39.0], [-6.34, 0.48, 36.64], [-10.07, 0.44, 36.5], [-14.64, 4.9, 57.03], [-14.33, 2.04, 56.8], [-14.35, 5.05, 54.34], [-14.66, 1.85, 54.12], [-12.76, 0.7, 51.13], [-15.9, 0.71, 50.94], [-12.76, 0.71, 48.45], [-15.89, 0.71, 48.26], [-14.33, 5.24, 45.32], [-14.33, 2.22, 45.12], [-14.33, 5.24, 42.63], [-14.32, 2.22, 42.44], [-13.03, 0.72, 39.61], [-12.68, 3.5, 39.26], [-12.82, 0.45, 36.91], [-16.08, 0.4, 36.76], [-11.5, 1.88, 57.03], [-11.19, 5.06, 56.8], [-11.2, 2.03, 54.34], [-11.52, 4.87, 54.12], [-9.62, 3.73, 51.13], [-12.76, 3.73, 50.94], [-9.62, 3.73, 48.45], [-12.75, 3.73, 48.26], [-11.19, 2.22, 45.32], [-11.19, 5.24, 45.12], [-11.19, 2.22, 42.63], [-11.18, 5.24, 42.44], [-9.88, 3.54, 39.43], [-9.53, 0.78, 39.13], [-9.63, 3.81, 36.72], [-13.06, 3.73, 36.57], [-2.08, 4.9, 57.03], [-1.77, 2.04, 56.8], [-1.78, 5.05, 54.34], [-2.1, 1.85, 54.12], [-0.2, 0.7, 51.13], [-3.34, 0.71, 50.94], [-0.2, 0.71, 48.45], [-3.33, 0.71, 48.26], [-1.77, 5.24, 45.32], [-1.77, 2.22, 45.12], [-1.77, 5.24, 42.63], [-1.76, 2.22, 42.44], [-0.48, 0.74, 39.52], [-0.14, 3.52, 39.22], [-0.04, 0.49, 36.84], [-3.5, 0.37, 36.47], [-17.78, 1.88, 57.03], [-17.47, 5.06, 56.8], [-17.49, 2.03, 54.34], [-17.8, 4.87, 54.12], [-15.9, 3.73, 51.13], [-0.19, 3.73, 50.94], [-15.9, 3.73, 48.45], [-0.19, 3.73, 48.26], [-17.47, 2.22, 45.32], [-17.47, 5.24, 45.12], [-17.47, 2.22, 42.63], [-17.46, 5.24, 42.44], [-16.22, 3.5, 39.57], [-15.83, 0.7, 39.44], [-15.85, 3.69, 36.89], [-0.35, 3.79, 36.47], [-5.22, 1.88, 57.03], [-4.91, 5.06, 56.8], [-4.92, 2.03, 54.34], [-5.24, 4.87, 54.12], [-3.34, 3.73, 51.13], [-6.48, 3.73, 50.94], [-3.34, 3.73, 48.45], [-6.47, 3.73, 48.26], [-4.91, 2.22, 45.32], [-4.91, 5.24, 45.12], [-4.91, 2.22, 42.63], [-4.9, 5.24, 42.44], [-3.62, 3.52, 39.36], [-3.27, 0.72, 39.16], [-3.18, 3.72, 36.67], [-6.82, 3.83, 36.27]], "largest_force_eV_per_A": 0.029}, "notes_on_the_results": {"warnings": ["In the joined cell, through much of the slab of SnSe, some distances between neighbours have changed by about 0.3 Å beyond any strain, so it may no longer have the structure that is named."]}, "run_times": ["structure search with the learned potential PET-MAD and D3 (256 atoms): 529 s on 16 vCPUs (AMD EPYC).", "r²SCAN+rVV10 potentials and edges of a bulk crystal in our DFT code, 2 runs (4 to 16 atoms): 6 to 7 s each on 16 vCPUs (AMD EPYC).", "HSE06 band edges of a bulk crystal in our DFT code, 2 runs (4 to 16 atoms): 9 to 11 s each on 16 vCPUs (AMD EPYC).", "r²SCAN+rVV10 relaxation of a slab in our DFT code, 2 runs (256 atoms): 981 to 1,005 s each on 60 vCPUs (AMD EPYC, Intel Xeon).", "r²SCAN+rVV10 single point of a slab in our DFT code, 2 runs (256 atoms): 321 to 391 s each on 60 vCPUs (AMD EPYC).", "r²SCAN+rVV10 relaxation of a slab in our DFT code, 3 runs (96 to 160 atoms): 206 to 804 s each on 16 vCPUs (AMD EPYC, Intel Xeon).", "r²SCAN+rVV10 single point of a slab in our DFT code, 3 runs (96 to 160 atoms): 104 to 268 s each on 16 vCPUs (AMD EPYC)."]}